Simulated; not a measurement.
{"series": "Thermal ALD from Ti(C6H6)2 and Al(N(CH3)2)3 and then H2", "what_changes": "the film or its face", "about": "These values are gathered from the members' own records, and the series may have further members that aren't given here. A pair of members is compared in the methods that have both. The methods disagree on it if two put it in opposite orders, each by more than any stated margin, and it's otherwise too close to tell if one is within that margin. Signs are counted likewise. A percentage is null where the mean size is within the margin. Agreement between methods doesn't show that they're right.", "quantities": [{"quantity": "the lowest temperature at which one dose of the precursor by itself leaves a C atom a nm² in broken ligands, in K", "methods_and_checks": ["Our own mean-field simulations of thermal ALD on one face of the film, every 25 °C from 50 to 650 °C, with rate constants from plane-wave DFT: rev-vdW-DF2's structures and vibrations, and each functional's single points. Doses are 10 Pa of the precursor for 2 s and 100 Pa of each co-reactant for 10 s. optB88-vdW is close kin to rev-vdW-DF2, and RPBE has no dispersion, which can give a molecule a false barrier to landing. The model has only the film's own surface and buries free carbon only where a quantity says so, so it can miss the decomposition that ends a real window. It assumes that by-products never return, so that an uphill cycle can run, that a dose of Si or B limits itself, and that just one layer of a compound film can react in a cycle, and mixes freely. It also assumes that H and a co-reactant's own species don't crowd the precursor's, though in DFT's layers they do. Many windows rest on that, so a note gives rev-vdW-DF2's value with shared crowding where it differs. Each cycle has its own list of steps, whose choice can change a carbon-bearing precursor's growth hundreds of times, and decide whether there is any. A full layer can jam, since a step's products need their whole size in it, which can give a false lack of growth. Growth can be very sensitive to those sizes: making one residue 7% smaller cut one cycle's a hundredfold, and giving fragments that differ only in H their own sizes, in place of one, moved some onsets by over 200 K, in several functionals alike. Growth counts as the film's where it's near its composition, the precursor doesn't go on depositing with its residues, and no one foreign solid stays favoured, with over one atom a nm² of its foreign elements on the face, through all the doses (in unlimited growth, the precursor's) of the last cycle, or of most of the last ones where they swing. One usually is after some dose, so a real film may be impure. Growth doesn't count as self-limited where a longer dose of the precursor, or of a co-reactant with Al or Zn, was found to raise the deposit steeply, to several layers. All four functionals put every checked deposition from a halide, a carbonyl or RuO4 too far uphill, by about half of its enthalpy's mean size, so a lack of growth, or etching, may be false even where they agree. This model missed our pass mark against published processes (70% of each outcome right, and temperatures within 50 K, better than guessing their median and 75% in order). So did an earlier version, whose cases guided its changes. It ran at its own doses, on flat faces, and is fitted to no case, but wasn't built blind to any. Growth counted, self-limited or not, at any temperature that the paper tried, unless one foreign solid stayed favoured. The figures are rev-vdW-DF2's. Its new cases are too few for a pass. Of 6 processes that grew the metal, it grew it in 3, but all of those are just old cases with one more dose. In 6 that grew an oxide or a nitride, it grew no metal, but nothing else either. For 7 precursors, its temperatures of decomposition were a mean 219 K from the published ones (42% of the absolute temperature; +162 K with its sign), or 120 K (23%; +40 K) if their carbon can become graphite, against 85 K for guessing their median. Many of the published ones are only upper bounds, and one is disputed. On the old cases, which are no test of the changes, it grew the metal in 19 of the 24 that did (RPBE in 4, and rev-vdW-DF2 in 2 if every adsorbate crowds every other), and wrongly in 3 of the 11 that didn't. It was off by 78 K (16%; +58 K) in 18 lowest reported temperatures of growth, against 47 K for guessing, and by 267 K (50%; +255 K) in 8 of decomposition, or 126 K (24%; +37 K) with graphite, against 86 K. Temperatures outside 50 to 650 °C count as those ends, and without graphite 9 of the 15 precursors didn't decompose below 650 °C. Most of the processes that grew the metal burn the ligands of Ru, Rh or Ir, and none confirms the model's growth from a chloride, or of a silicide or an aluminide. The model also missed our pass mark on published processes for Co, Cu, Ni, Pt, W and four nitrides, with no silicide or aluminide among them. They were listed beforehand, but the model was then changed after runs on closely related cycles, and a few weren't calculated. In rev-vdW-DF2 it grew the metal in 13 of 15 that did (7 if every adsorbate crowds every other, and 4 in RPBE), though two of those were only a Cu precursor's own decomposition. The count stayed at 13 until more of nitrogen's steps were added, which made it 14, but that came after these results had been seen, so the gain is no test. It grew the metal in just 2 of 12 more that had been set aside as poorer tests. It grew a conducting nitride in 2 of 10 that did, and only from 450 °C. Of 28 that gave an oxide, another nitride or nothing, it wrongly grew the conductor in 11 (4 with that crowding), and nothing in 14. With O₂ or O₃ as the only co-reactant, all 12 processes of Co, Cu, Ni and W really gave oxides, but it gave the metal in 7. It was off by a mean 122 K (23% of the absolute temperature; +89 K with its sign) in 11 lowest reported temperatures of growth, most of all on the nitrides, against 79 K for guessing their median. In 11 temperatures of decomposition, many only bounds and none on Cu or Ni, it was off by 264 K (51%; +264 K), or 135 K (26%; +84 K) with graphite, against 66 K. Those figures count as 650 °C the 2 that didn't grow below that, and the 7 that didn't decompose (1 with graphite)."], "members": [{"member": "Al₃Ti(110)", "note": "None up to 923 K in RPBE. Perhaps lower in rev-vdW-DF2, r²SCAN+rVV10 and optB88-vdW. The precursor's carbon has no sink in the model's main runs, so any that stays shuts the face, and limits the growth by assumption. A lack of deposition by the precursor alone, or a window's upper end, is therefore no sign that it's stable. Only bare C atoms and chains become graphite, so any other fragments can jam the face, and delay that by over 100 K. Near or below the simulated amounts of C*, DFT's layers rebuild the face or react, so their saturation is unsure, and a real face may go on reacting.", "rev-vdW-DF2": 323.0, "r²SCAN+rVV10": 323.0, "optB88-vdW": 323.0}, {"member": "γ-TiAl(110)", "note": "None up to 923 K in RPBE. Perhaps lower in rev-vdW-DF2, r²SCAN+rVV10 and optB88-vdW. The precursor's carbon has no sink in the model's main runs, so any that stays shuts the face, and limits the growth by assumption. A lack of deposition by the precursor alone, or a window's upper end, is therefore no sign that it's stable. In the other limit, if its carbon can also become graphite with no barrier, which may be too easy, the precursor alone first goes on depositing at 325 °C in rev-vdW-DF2. Only bare C atoms and chains become graphite, so any other fragments can jam the face, and delay that by over 100 K. Near or below the simulated amounts of C*, DFT's layers rebuild the face or react, so their saturation is unsure, and a real face may go on reacting.", "rev-vdW-DF2": 323.0, "r²SCAN+rVV10": 323.0, "optB88-vdW": 323.0}], "agreement": {"margin": 25.0, "all methods": {"on_each_member's_sign": {"agree": 2, "disagree": 0}, "on_each_pair's_order": {"agree": 0, "disagree": 0, "too_close_to_tell": 1}}, "r²SCAN+rVV10 against rev-vdW-DF2": {"on_each_member's_sign": {"agree": 2, "disagree": 0}, "on_each_pair's_order": {"agree": 0, "disagree": 0, "too_close_to_tell": 1}, "mean_difference": 0.0, "mean_absolute_difference_as_percent_of_the_mean_size": 0.0, "mean_absolute_difference_in_changes_between_members_as_percent_of_their_mean_size": null}, "optB88-vdW against rev-vdW-DF2": {"on_each_member's_sign": {"agree": 2, "disagree": 0}, "on_each_pair's_order": {"agree": 0, "disagree": 0, "too_close_to_tell": 1}, "mean_difference": 0.0, "mean_absolute_difference_as_percent_of_the_mean_size": 0.0, "mean_absolute_difference_in_changes_between_members_as_percent_of_their_mean_size": null}}}, {"quantity": "the lowest temperature at which the precursor by itself goes on depositing if its carbon can also become graphite with no barrier, in K", "methods_and_checks": ["Our own mean-field simulations of thermal ALD on one face of the film, every 25 °C from 50 to 650 °C, with rate constants from plane-wave DFT: rev-vdW-DF2's structures and vibrations, and each functional's single points. Doses are 10 Pa of the precursor for 2 s and 100 Pa of each co-reactant for 10 s. optB88-vdW is close kin to rev-vdW-DF2, and RPBE has no dispersion, which can give a molecule a false barrier to landing. The model has only the film's own surface and buries free carbon only where a quantity says so, so it can miss the decomposition that ends a real window. It assumes that by-products never return, so that an uphill cycle can run, that a dose of Si or B limits itself, and that just one layer of a compound film can react in a cycle, and mixes freely. It also assumes that H and a co-reactant's own species don't crowd the precursor's, though in DFT's layers they do. Many windows rest on that, so a note gives rev-vdW-DF2's value with shared crowding where it differs. Each cycle has its own list of steps, whose choice can change a carbon-bearing precursor's growth hundreds of times, and decide whether there is any. A full layer can jam, since a step's products need their whole size in it, which can give a false lack of growth. Growth can be very sensitive to those sizes: making one residue 7% smaller cut one cycle's a hundredfold, and giving fragments that differ only in H their own sizes, in place of one, moved some onsets by over 200 K, in several functionals alike. Growth counts as the film's where it's near its composition, the precursor doesn't go on depositing with its residues, and no one foreign solid stays favoured, with over one atom a nm² of its foreign elements on the face, through all the doses (in unlimited growth, the precursor's) of the last cycle, or of most of the last ones where they swing. One usually is after some dose, so a real film may be impure. Growth doesn't count as self-limited where a longer dose of the precursor, or of a co-reactant with Al or Zn, was found to raise the deposit steeply, to several layers. All four functionals put every checked deposition from a halide, a carbonyl or RuO4 too far uphill, by about half of its enthalpy's mean size, so a lack of growth, or etching, may be false even where they agree. This model missed our pass mark against published processes (70% of each outcome right, and temperatures within 50 K, better than guessing their median and 75% in order). So did an earlier version, whose cases guided its changes. It ran at its own doses, on flat faces, and is fitted to no case, but wasn't built blind to any. Growth counted, self-limited or not, at any temperature that the paper tried, unless one foreign solid stayed favoured. The figures are rev-vdW-DF2's. Its new cases are too few for a pass. Of 6 processes that grew the metal, it grew it in 3, but all of those are just old cases with one more dose. In 6 that grew an oxide or a nitride, it grew no metal, but nothing else either. For 7 precursors, its temperatures of decomposition were a mean 219 K from the published ones (42% of the absolute temperature; +162 K with its sign), or 120 K (23%; +40 K) if their carbon can become graphite, against 85 K for guessing their median. Many of the published ones are only upper bounds, and one is disputed. On the old cases, which are no test of the changes, it grew the metal in 19 of the 24 that did (RPBE in 4, and rev-vdW-DF2 in 2 if every adsorbate crowds every other), and wrongly in 3 of the 11 that didn't. It was off by 78 K (16%; +58 K) in 18 lowest reported temperatures of growth, against 47 K for guessing, and by 267 K (50%; +255 K) in 8 of decomposition, or 126 K (24%; +37 K) with graphite, against 86 K. Temperatures outside 50 to 650 °C count as those ends, and without graphite 9 of the 15 precursors didn't decompose below 650 °C. Most of the processes that grew the metal burn the ligands of Ru, Rh or Ir, and none confirms the model's growth from a chloride, or of a silicide or an aluminide. The model also missed our pass mark on published processes for Co, Cu, Ni, Pt, W and four nitrides, with no silicide or aluminide among them. They were listed beforehand, but the model was then changed after runs on closely related cycles, and a few weren't calculated. In rev-vdW-DF2 it grew the metal in 13 of 15 that did (7 if every adsorbate crowds every other, and 4 in RPBE), though two of those were only a Cu precursor's own decomposition. The count stayed at 13 until more of nitrogen's steps were added, which made it 14, but that came after these results had been seen, so the gain is no test. It grew the metal in just 2 of 12 more that had been set aside as poorer tests. It grew a conducting nitride in 2 of 10 that did, and only from 450 °C. Of 28 that gave an oxide, another nitride or nothing, it wrongly grew the conductor in 11 (4 with that crowding), and nothing in 14. With O₂ or O₃ as the only co-reactant, all 12 processes of Co, Cu, Ni and W really gave oxides, but it gave the metal in 7. It was off by a mean 122 K (23% of the absolute temperature; +89 K with its sign) in 11 lowest reported temperatures of growth, most of all on the nitrides, against 79 K for guessing their median. In 11 temperatures of decomposition, many only bounds and none on Cu or Ni, it was off by 264 K (51%; +264 K), or 135 K (26%; +84 K) with graphite, against 66 K. Those figures count as 650 °C the 2 that didn't grow below that, and the 7 that didn't decompose (1 with graphite)."], "members": [{"member": "Al₃Ti(110)", "note": "No temperature can be given in RPBE. The precursor's carbon has no sink in the model's main runs, so any that stays shuts the face, and limits the growth by assumption. A lack of deposition by the precursor alone, or a window's upper end, is therefore no sign that it's stable. Only bare C atoms and chains become graphite, so any other fragments can jam the face, and delay that by over 100 K. Near or below the simulated amounts of C*, DFT's layers rebuild the face or react, so their saturation is unsure, and a real face may go on reacting."}, {"member": "γ-TiAl(110)", "note": "No temperature can be given in RPBE. The precursor's carbon has no sink in the model's main runs, so any that stays shuts the face, and limits the growth by assumption. A lack of deposition by the precursor alone, or a window's upper end, is therefore no sign that it's stable. In the other limit, if its carbon can also become graphite with no barrier, which may be too easy, the precursor alone first goes on depositing at 325 °C in rev-vdW-DF2. Only bare C atoms and chains become graphite, so any other fragments can jam the face, and delay that by over 100 K. Near or below the simulated amounts of C*, DFT's layers rebuild the face or react, so their saturation is unsure, and a real face may go on reacting.", "rev-vdW-DF2": 598.0, "optB88-vdW": 598.0}]}, {"quantity": "the width of the film's window of self-limited growth up to 400 °C, in K (25 for each temperature in it)", "methods_and_checks": ["Our own mean-field simulations of thermal ALD on one face of the film, every 25 °C from 50 to 650 °C, with rate constants from plane-wave DFT: rev-vdW-DF2's structures and vibrations, and each functional's single points. Doses are 10 Pa of the precursor for 2 s and 100 Pa of each co-reactant for 10 s. optB88-vdW is close kin to rev-vdW-DF2, and RPBE has no dispersion, which can give a molecule a false barrier to landing. The model has only the film's own surface and buries free carbon only where a quantity says so, so it can miss the decomposition that ends a real window. It assumes that by-products never return, so that an uphill cycle can run, that a dose of Si or B limits itself, and that just one layer of a compound film can react in a cycle, and mixes freely. It also assumes that H and a co-reactant's own species don't crowd the precursor's, though in DFT's layers they do. Many windows rest on that, so a note gives rev-vdW-DF2's value with shared crowding where it differs. Each cycle has its own list of steps, whose choice can change a carbon-bearing precursor's growth hundreds of times, and decide whether there is any. A full layer can jam, since a step's products need their whole size in it, which can give a false lack of growth. Growth can be very sensitive to those sizes: making one residue 7% smaller cut one cycle's a hundredfold, and giving fragments that differ only in H their own sizes, in place of one, moved some onsets by over 200 K, in several functionals alike. Growth counts as the film's where it's near its composition, the precursor doesn't go on depositing with its residues, and no one foreign solid stays favoured, with over one atom a nm² of its foreign elements on the face, through all the doses (in unlimited growth, the precursor's) of the last cycle, or of most of the last ones where they swing. One usually is after some dose, so a real film may be impure. Growth doesn't count as self-limited where a longer dose of the precursor, or of a co-reactant with Al or Zn, was found to raise the deposit steeply, to several layers. All four functionals put every checked deposition from a halide, a carbonyl or RuO4 too far uphill, by about half of its enthalpy's mean size, so a lack of growth, or etching, may be false even where they agree. This model missed our pass mark against published processes (70% of each outcome right, and temperatures within 50 K, better than guessing their median and 75% in order). So did an earlier version, whose cases guided its changes. It ran at its own doses, on flat faces, and is fitted to no case, but wasn't built blind to any. Growth counted, self-limited or not, at any temperature that the paper tried, unless one foreign solid stayed favoured. The figures are rev-vdW-DF2's. Its new cases are too few for a pass. Of 6 processes that grew the metal, it grew it in 3, but all of those are just old cases with one more dose. In 6 that grew an oxide or a nitride, it grew no metal, but nothing else either. For 7 precursors, its temperatures of decomposition were a mean 219 K from the published ones (42% of the absolute temperature; +162 K with its sign), or 120 K (23%; +40 K) if their carbon can become graphite, against 85 K for guessing their median. Many of the published ones are only upper bounds, and one is disputed. On the old cases, which are no test of the changes, it grew the metal in 19 of the 24 that did (RPBE in 4, and rev-vdW-DF2 in 2 if every adsorbate crowds every other), and wrongly in 3 of the 11 that didn't. It was off by 78 K (16%; +58 K) in 18 lowest reported temperatures of growth, against 47 K for guessing, and by 267 K (50%; +255 K) in 8 of decomposition, or 126 K (24%; +37 K) with graphite, against 86 K. Temperatures outside 50 to 650 °C count as those ends, and without graphite 9 of the 15 precursors didn't decompose below 650 °C. Most of the processes that grew the metal burn the ligands of Ru, Rh or Ir, and none confirms the model's growth from a chloride, or of a silicide or an aluminide. The model also missed our pass mark on published processes for Co, Cu, Ni, Pt, W and four nitrides, with no silicide or aluminide among them. They were listed beforehand, but the model was then changed after runs on closely related cycles, and a few weren't calculated. In rev-vdW-DF2 it grew the metal in 13 of 15 that did (7 if every adsorbate crowds every other, and 4 in RPBE), though two of those were only a Cu precursor's own decomposition. The count stayed at 13 until more of nitrogen's steps were added, which made it 14, but that came after these results had been seen, so the gain is no test. It grew the metal in just 2 of 12 more that had been set aside as poorer tests. It grew a conducting nitride in 2 of 10 that did, and only from 450 °C. Of 28 that gave an oxide, another nitride or nothing, it wrongly grew the conductor in 11 (4 with that crowding), and nothing in 14. With O₂ or O₃ as the only co-reactant, all 12 processes of Co, Cu, Ni and W really gave oxides, but it gave the metal in 7. It was off by a mean 122 K (23% of the absolute temperature; +89 K with its sign) in 11 lowest reported temperatures of growth, most of all on the nitrides, against 79 K for guessing their median. In 11 temperatures of decomposition, many only bounds and none on Cu or Ni, it was off by 264 K (51%; +264 K), or 135 K (26%; +84 K) with graphite, against 66 K. Those figures count as 650 °C the 2 that didn't grow below that, and the 7 that didn't decompose (1 with graphite)."], "members": [{"member": "Al₃Ti(110)", "note": "The precursor's carbon has no sink in the model's main runs, so any that stays shuts the face, and limits the growth by assumption. A lack of deposition by the precursor alone, or a window's upper end, is therefore no sign that it's stable. Only bare C atoms and chains become graphite, so any other fragments can jam the face, and delay that by over 100 K. Near or below the simulated amounts of C* and N*, DFT's layers rebuild the face or react, so their saturation is unsure, and a real face may go on reacting.", "rev-vdW-DF2": 0.0, "r²SCAN+rVV10": 0.0, "optB88-vdW": 0.0, "RPBE": 0.0}, {"member": "γ-TiAl(110)", "note": "The precursor's carbon has no sink in the model's main runs, so any that stays shuts the face, and limits the growth by assumption. A lack of deposition by the precursor alone, or a window's upper end, is therefore no sign that it's stable. In the other limit, if its carbon can also become graphite with no barrier, which may be too easy, the precursor alone first goes on depositing at 325 °C in rev-vdW-DF2. Only bare C atoms and chains become graphite, so any other fragments can jam the face, and delay that by over 100 K. Near or below the simulated amounts of C* and N*, DFT's layers rebuild the face or react, so their saturation is unsure, and a real face may go on reacting.", "rev-vdW-DF2": 0.0, "r²SCAN+rVV10": 0.0, "optB88-vdW": 0.0, "RPBE": 0.0}], "agreement": {"margin": 25.0, "all methods but RPBE": {"on_each_member's_sign": {"agree": 0, "disagree": 0, "too_close_to_tell": 2}, "on_each_pair's_order": {"agree": 0, "disagree": 0, "too_close_to_tell": 1}}, "all methods": {"on_each_member's_sign": {"agree": 0, "disagree": 0, "too_close_to_tell": 2}, "on_each_pair's_order": {"agree": 0, "disagree": 0, "too_close_to_tell": 1}}, "r²SCAN+rVV10 against rev-vdW-DF2": {"on_each_member's_sign": {"agree": 0, "disagree": 0, "too_close_to_tell": 2}, "on_each_pair's_order": {"agree": 0, "disagree": 0, "too_close_to_tell": 1}, "mean_difference": 0.0, "mean_absolute_difference_as_percent_of_the_mean_size": null, "mean_absolute_difference_in_changes_between_members_as_percent_of_their_mean_size": null}, "optB88-vdW against rev-vdW-DF2": {"on_each_member's_sign": {"agree": 0, "disagree": 0, "too_close_to_tell": 2}, "on_each_pair's_order": {"agree": 0, "disagree": 0, "too_close_to_tell": 1}, "mean_difference": 0.0, "mean_absolute_difference_as_percent_of_the_mean_size": null, "mean_absolute_difference_in_changes_between_members_as_percent_of_their_mean_size": null}, "RPBE against rev-vdW-DF2": {"on_each_member's_sign": {"agree": 0, "disagree": 0, "too_close_to_tell": 2}, "on_each_pair's_order": {"agree": 0, "disagree": 0, "too_close_to_tell": 1}, "mean_difference": 0.0, "mean_absolute_difference_as_percent_of_the_mean_size": null, "mean_absolute_difference_in_changes_between_members_as_percent_of_their_mean_size": null}}}]}